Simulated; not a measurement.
{"material": "Fm-3m Ir₂P(111) on R-3m YOF(0001)", "family": "metals on semiconductors and insulators", "design": {"substrate": "YOF", "film": "Ir2P", "fit": 1}, "method": "One abrupt interface between two stoichiometric slabs in vacuum, at 0 K, with the film strained to the substrate. Indices are on the axes of each space group's standard setting. Each crystal was relaxed beforehand in r²SCAN+rVV10 in VASP. The learned potential PET-MAD ranked its faces and endings, and with D3 chose the arrangement, and but for magnetic metals and some other magnets set the film's thinning and inner displacements and each slab's far face, which DFT holds as they are. r²SCAN+rVV10 in our DFT code (PAW, 480 eV, dipole correction) relaxed up to 6 Å on each side of the interface, and the same atoms of each slab alone, for up to three pairs of endings. The values are those of the pair with the highest work of separation less the cost of its two cuts, which is the potential's less what the bare slabs gain in DFT. Band edges are those of the unstrained bulk crystals in HSE06, plus any spin–orbit shift from r²SCAN in VASP, lined up by the atoms' potentials in each slab's middle, and followed to the interface along any field there.", "check_against_measurements": {"summary": "The barriers were compared with published measurements on 249 pairs, whatever face was measured and with a pair's two barriers related by its measured gap, and were 0.45 eV off for electrons and 0.53 for holes (root mean square), with the largest misses on wide gaps. Their differences between two substrates under one metal beat predicting none, though for electrons only narrowly without the gaps of over 5 eV, but those between two metals on one substrate didn't: they were 0.44 eV off against 0.38, though 70% of those measured at 0.2 eV or more had the right sign. The works were compared with those of 62 pairs, mostly from liquid drops on ceramics or glass and then raised by 28% (the median by which the solid metals' calculated surface energies exceed their liquids' measured surface tensions), and were 0.76 J/m² too high on average, most of all on nitrides, SiC and diamond, and their differences were worse than predicting none (1.04 against 0.54 J/m²). The dipole is unchecked. Where two metals' barriers were calculated to differ by 0.65 eV or more, the measured difference was typically a third of that, so a ranking of metals is the calculation's, and may not hold in real contacts. The 25 electron barriers that were calculated at 0.6 eV or less, with 1.5 eV or more for holes, were 0.5 eV too low on average. About a fifth of the library was added after this comparison: most of its magnets, ordered alloys and semimetals, every crystal of over 24 atoms, and those with Pr, Nd or a noble gas. Eleven electron barriers with those metals, seven of them Cr's, were then 0.77 eV off, or 0.43 without Cr on BN, which was 2.2 eV too low. Three more were stopped unfinished.", "properties": {"electron barrier": {"bar": "missed, with an error in a change of substrate of 0.63 eV, against a bar of 0.40 and 1.31 for predicting no change", "least_change_taken_as_resolved": "0.65 eV"}, "hole barrier": {"bar": "missed, with an error in a change of substrate of 0.80 eV, against a bar of 0.40 and 1.71 for predicting no change", "least_change_taken_as_resolved": "0.8 eV"}}, "failed": {"a barrier's change between two metals on one substrate": "an error of 0.44 eV, against a bar of 0.40 and 0.38 for predicting no change", "work of separation": "an error in a change of 1.04 J/m², against a bar of 0.45 and 0.54 for predicting no change"}}, "known_limit": "Against measurements of liquid metals on crystals with a gap, this method's works of separation did worse than predicting no change. They are those of ideal, clean faces, and can be many times the measured ones, above all on diamond, SiC and nitrides. Our DFT code often warns that a k-mesh, which is shifted off Γ, lacks the crystal's symmetry. For 107 bulk crystals with that warning, the HSE06 gaps were within 0.1 eV of VASP's. Its effect on the slabs is untested.", "warnings": ["Nothing tests how far the two crystals would react in time, or whether this interface could be grown. Other faces, endings or oxygen contents can give very different values."], "substrate": {"formula": "YOF", "space_group": "R-3m", "lattice_lengths_A": [3.786, 3.786, 18.832], "face": "(0001)", "cells_in_the_ending": 1, "outer_planes_before_relaxing": "F, Y at 1.0 Å, O at 1.6 Å", "on_the_relaxed_bare_face": "each element's outermost atom lies at a depth of 0.0 Å for F, 1.1 Å for Y and 1.6 Å for O", "hse06_gap_eV": 6.66, "r2scan_rvv10_gap_without_spin_orbit_coupling_eV": 5.47, "spin_orbit_coupling_included": true, "bare_ionisation_energy_eV": 7.53, "bare_electron_affinity_eV": 0.87}, "film": {"formula": "Ir2P", "space_group": "Fm-3m", "lattice_lengths_A": [5.531, 5.531, 5.531], "face": "(111)", "cells_in_the_ending": 1, "outer_planes_before_relaxing": "Ir, P at 0.8 Å, Ir at 1.6 Å", "on_the_relaxed_bare_face": "each element's outermost atom lies at a depth of 0.0 Å for Ir and 0.8 Å for P", "note": "The lattice lengths are the unstrained crystal's, and the bare levels the strained film's.", "bare_work_function_eV": 4.96}, "fit": "1 cell of Ir₂P(111) on 1 of YOF(0001), with [01-1] along [1-210], in 12.4 Å² and 30 atoms; the film is strained by −3.2% and −3.2% in the plane and +5.1% along its normal", "values": {"electron_barrier_eV": 3.13, "hole_barrier_eV": 3.53, "work_of_separation_J_per_m2": 0.54, "shortest_distance_across_A": 2.53, "interface_dipole_eV": 0.95}, "standard_errors": {}, "definitions": {"electron_barrier_eV": "The substrate's conduction edge less the Fermi level.", "hole_barrier_eV": "The Fermi level less the substrate's valence edge.", "work_of_separation_J_per_m2": "The energy to part the interface into two relaxed slabs, with the film still strained.", "shortest_distance_across_A": "The shortest distance between an atom of the substrate and one of the film.", "interface_dipole_eV": "How far joining raises the film's levels against the substrate's, from where a common vacuum level puts them."}, "search": ["the learned potential PET-MAD, with D3's dispersion, relaxed 32 placings, and has a work of separation of 0.57 J/m² for this one", "YOF ends, before relaxing and in one cell of its face, in F, Y at 1.0 Å, O at 1.6 Å", "Ir₂P ends, before relaxing and in one cell of its face, in Ir, P at 0.8 Å, Ir at 1.6 Å"], "other_endings": [], "bonding": "shortest distance across 2.53 Å (Ir–F, the film's atom first); contacts within 1.17 times their covalent radii and 0.7 Å of both atoms' shortest: none", "structure": {"cell_A": [[3.786, 0.0, 0.0], [-1.893, 3.279, 0.0], [0.0, 0.0, 44.8]], "symbols": "F Y O O Y F F Y O O Y F F Y O O Y F Ir P Ir Ir P Ir Ir P Ir Ir P Ir", "substrate_atoms": 18, "positions_from_the_learned_potential_A": [[1.9, 1.1, 6.69], [0.0, 2.19, 7.75], [0.0, 0.0, 8.32], [0.0, 2.19, 10.01], [3.79, 0.0, 10.57], [1.89, 1.09, 11.63], [1.89, 3.28, 12.99], [1.89, 1.09, 14.03], [0.0, 2.19, 14.59], [1.89, 1.09, 16.31], [0.0, 2.19, 16.86], [0.0, 0.0, 17.91], [-0.0, 2.19, 19.31], [1.89, 3.28, 20.31], [1.89, 1.09, 20.9], [1.89, 3.28, 22.61], [1.89, 1.09, 23.14], [-0.01, 2.18, 24.21], [2.62, 0.74, 38.11], [-1.17, 2.92, 37.37], [0.73, 1.83, 36.42], [-1.17, 2.92, 34.81], [0.72, 1.83, 33.95], [2.62, 0.73, 33.1], [0.72, 1.83, 31.45], [2.62, 0.73, 30.6], [-1.17, 2.92, 29.74], [2.61, 0.74, 28.12], [-1.16, 2.91, 27.22], [0.78, 1.8, 26.43]], "relaxed_positions_A": [[1.9, 1.1, 6.69], [0.0, 2.19, 7.75], [0.0, 0.0, 8.32], [0.0, 2.19, 10.01], [3.79, 0.0, 10.57], [1.89, 1.09, 11.63], [1.89, 3.28, 12.99], [1.89, 1.09, 14.03], [0.0, 2.19, 14.59], [1.89, 1.09, 16.31], [0.0, 2.19, 16.86], [0.0, 0.0, 17.91], [-0.01, 2.19, 19.27], [1.88, 3.29, 20.32], [1.88, 1.1, 20.88], [1.88, 3.29, 22.57], [1.87, 1.1, 23.14], [-0.03, 2.2, 24.16], [2.72, 0.68, 38.16], [-1.06, 2.86, 37.42], [0.83, 1.77, 36.47], [-1.07, 2.86, 34.86], [0.83, 1.77, 34.0], [2.72, 0.68, 33.15], [0.82, 1.77, 31.47], [2.72, 0.67, 30.64], [-1.07, 2.86, 29.77], [2.72, 0.67, 28.12], [-1.06, 2.86, 27.27], [0.87, 1.74, 26.47]], "largest_force_eV_per_A": 0.028}, "run_times": ["structure search with the learned potential PET-MAD and D3 (30 atoms): 89 s on 16 vCPUs (AMD EPYC).", "r²SCAN+rVV10 potentials and edges of a bulk crystal in our DFT code (6 atoms): 11 s on 16 vCPUs (AMD EPYC).", "HSE06 band edges of a bulk crystal in our DFT code (6 atoms): 9 s on 16 vCPUs (AMD EPYC).", "r²SCAN+rVV10 relaxation of a slab in our DFT code, 3 runs (12 to 30 atoms): 18 to 110 s each on 16 vCPUs (AMD EPYC, Intel Xeon).", "r²SCAN+rVV10 single point of a slab in our DFT code, 3 runs (12 to 30 atoms): 12 to 108 s each on 16 vCPUs (AMD EPYC, Intel Xeon)."]}